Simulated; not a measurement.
{"series": "Substitutes for Cu, and its vacancy, at the 1/2⟨110⟩ edge dislocation in Cu", "what_changes": "the defect", "about": "These values are gathered from the members' own records, and the series may have further members that aren't given here. A pair of members is compared in the methods that have both. The methods disagree on it if two put it in opposite orders, each by more than any stated margin, and it's otherwise too close to tell if one is within that margin. Signs are counted likewise. A percentage is null where the mean size is within the margin. Agreement between methods doesn't show that they're right.", "quantities": [{"quantity": "the binding energy at the best place found, in eV (positive for attraction)", "methods_and_checks": ["Plane-wave PAW DFT, on periodic arrays of dislocations 1 to 4 nm apart. PBEsol relaxed the structures, or RPBE those of Fe, Co and Ni, and the other methods are single points. This kind of calculation narrowly missed its check against measurements. r²SCAN gave 9 of 13 bindings within a factor of 1.5 (median error 18%), while H in Al, N in Fe, O in Ta and Ag in Al were 36 to 70% too weak. Differences between like cases had 13 of 16 signs right, but a median error of 53%, where 50% was allowed. That covers only the hosts Al, Fe, Ni, Cu, Ag, Ta and W."], "members": [{"member": "vacancy"}, {"member": "Mg"}, {"member": "Al", "PBEsol": 0.13, "r²SCAN": 0.12, "RPBE": 0.09}, {"member": "Si", "PBEsol": 0.13, "r²SCAN": 0.14, "RPBE": 0.13}, {"member": "P"}, {"member": "S"}, {"member": "Ar"}, {"member": "Sc", "PBEsol": 0.5}, {"member": "Ti"}, {"member": "V", "PBEsol": 0.1, "RPBE": 0.09}, {"member": "Cr", "PBEsol": 0.13, "RPBE": 0.12}, {"member": "Mn", "PBEsol": 0.11, "RPBE": 0.1}, {"member": "Fe", "note": "Its record lists doubts.", "PBEsol": 0.0, "r²SCAN": 0.04, "RPBE": -0.01}, {"member": "Co", "note": "Its record lists doubts.", "PBEsol": 0.0, "r²SCAN": -0.1, "RPBE": -0.04}, {"member": "Ni", "PBEsol": 0.03, "r²SCAN": 0.03, "RPBE": 0.02}, {"member": "Zn", "PBEsol": 0.09, "r²SCAN": 0.09, "RPBE": 0.08}, {"member": "Ga", "PBEsol": 0.13, "r²SCAN": 0.12, "RPBE": 0.11}, {"member": "Ge", "RPBE": 0.13}, {"member": "Y"}, {"member": "Zr", "r²SCAN": 0.6}, {"member": "Nb"}, {"member": "Mo", "RPBE": 0.08}, {"member": "Ru", "PBEsol": 0.06, "r²SCAN": 0.07, "RPBE": -0.01}, {"member": "Rh", "PBEsol": 0.08, "r²SCAN": 0.09, "RPBE": 0.03}, {"member": "Pd", "RPBE": 0.11}, {"member": "Ag"}, {"member": "In"}, {"member": "Sb", "RPBE": 0.4}, {"member": "Hf"}, {"member": "Ta"}, {"member": "W", "RPBE": 0.09}, {"member": "Re", "PBEsol": 0.11, "r²SCAN": 0.11, "RPBE": 0.02}, {"member": "Os", "PBEsol": 0.05, "r²SCAN": 0.05, "RPBE": -0.04}, {"member": "Ir", "PBEsol": 0.07, "r²SCAN": 0.07, "RPBE": -0.01}, {"member": "Pt", "RPBE": 0.08}, {"member": "Au"}, {"member": "Bi"}]}]}